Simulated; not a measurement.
{"material": "LiIr3", "structure_type": "space group Imm2", "space_group": "Imm2 (44)", "method": "Plane-wave PAW DFT, on a perfect, fully ordered crystal. r²SCAN, PBEsol and RPBE each relaxed it at 0 K within its space group, and searched its primitive cell for a lower electronic or magnetic state. Each keeps its own lattice. The main method is r²SCAN, whose lattice and moments any further method takes, with no such search. Spin–orbit coupling is left out unless it's named. The values are thermal means at 295 K over the interpolated bands' Fermi surface, of both spins. ρλ is the resistivity times the mean free path if every state has the same path, and at equal specularity and reflection a lower one usually means that walls and grain boundaries cost less. Its mean is that of the mean conductivity. The ballistic conductance is per area of the named plane. Sheets are counted in the double-zone scheme where the space group sticks bands together. A separate HSE06 run did search for a lower state, and the doubts give its result. These values have no lab check of their own.", "conventional_cell_by_method": {"r²SCAN": {"a_A": 2.6765, "b_A": 8.7035, "c_A": 4.6707}, "PBEsol": {"a_A": 2.6658, "b_A": 8.6675, "c_A": 4.6538}, "RPBE": {"a_A": 2.7066, "b_A": 8.8082, "c_A": 4.7284}}, "primitive_cell_in_r²SCAN": {"vectors_A": [[-1.3383, 4.3517, 2.3354], [1.3383, -4.3517, 2.3354], [1.3383, 4.3517, -2.3354]], "fractional_sites": [["Li", 0.9999, 0.9999, 0.0], ["Ir", 0.5164, 0.0164, 0.5], ["Ir", 0.565, 0.3247, 0.2403], ["Ir", 0.0844, 0.3247, 0.7597]]}, "by_method": {"r²SCAN": {"rho_lambda_1e-16_ohm_m2": {"along a": 5.53, "along b": 10.9, "along c": 8.63, "mean": 7.73}, "ballistic_conductance_1e15_S_m2": {"(001)": 0.833, "(100)": 1.17, "(010)": 0.709, "(110)": 1.16, "(101)": 1.1, "(011)": 0.839, "(111)": 1.1, "mean over all planes": 0.971}, "area_of_both_spins_per_A2": 39.6, "mean_speed_1e5_m_s": 6.15, "states_per_eV_and_atom": 0.634}, "PBEsol": {"rho_lambda_1e-16_ohm_m2": {"along a": 5.51, "along b": 10.7, "along c": 8.54, "mean": 7.65}, "ballistic_conductance_1e15_S_m2": {"(001)": 0.841, "(100)": 1.18, "(010)": 0.724, "(110)": 1.16, "(101)": 1.11, "(011)": 0.849, "(111)": 1.11, "mean over all planes": 0.98}, "area_of_both_spins_per_A2": 40.0, "mean_speed_1e5_m_s": 5.66, "states_per_eV_and_atom": 0.697}, "RPBE": {"rho_lambda_1e-16_ohm_m2": {"along a": 5.66, "along b": 11.1, "along c": 8.79, "mean": 7.89}, "ballistic_conductance_1e15_S_m2": {"(001)": 0.816, "(100)": 1.15, "(010)": 0.697, "(110)": 1.13, "(101)": 1.08, "(011)": 0.822, "(111)": 1.08, "mean over all planes": 0.95}, "area_of_both_spins_per_A2": 38.7, "mean_speed_1e5_m_s": 5.47, "states_per_eV_and_atom": 0.734}, "r²SCAN with spin–orbit coupling": {"rho_lambda_1e-16_ohm_m2": {"along a": 5.85, "along b": 12.1, "along c": 9.96, "mean": 8.48}, "ballistic_conductance_1e15_S_m2": {"(001)": 0.739, "(100)": 1.1, "(010)": 0.634, "(110)": 1.08, "(101)": 1.02, "(011)": 0.745, "(111)": 1.02, "mean over all planes": 0.885}, "area_of_both_spins_per_A2": 36.1, "mean_speed_1e5_m_s": 5.52, "states_per_eV_and_atom": 0.649}, "LAK": {"rho_lambda_1e-16_ohm_m2": {"along a": 5.62, "along b": 11.1, "along c": 8.76, "mean": 7.85}, "ballistic_conductance_1e15_S_m2": {"(001)": 0.82, "(100)": 1.15, "(010)": 0.696, "(110)": 1.14, "(101)": 1.09, "(011)": 0.826, "(111)": 1.08, "mean over all planes": 0.955}, "area_of_both_spins_per_A2": 38.9, "mean_speed_1e5_m_s": 6.18, "states_per_eV_and_atom": 0.62}, "TASK": {"rho_lambda_1e-16_ohm_m2": {"along a": 5.5, "along b": 11.1, "along c": 8.58, "mean": 7.72}, "ballistic_conductance_1e15_S_m2": {"(001)": 0.837, "(100)": 1.18, "(010)": 0.7, "(110)": 1.16, "(101)": 1.11, "(011)": 0.841, "(111)": 1.1, "mean over all planes": 0.972}, "area_of_both_spins_per_A2": 39.6, "mean_speed_1e5_m_s": 6.67, "states_per_eV_and_atom": 0.583}, "HSE06": {"rho_lambda_1e-16_ohm_m2": {"along a": 5.59, "along b": 11.4, "along c": 8.93, "mean": 7.93}, "ballistic_conductance_1e15_S_m2": {"(001)": 0.808, "(100)": 1.16, "(010)": 0.674, "(110)": 1.14, "(101)": 1.08, "(011)": 0.813, "(111)": 1.08, "mean over all planes": 0.946}, "area_of_both_spins_per_A2": 38.6, "mean_speed_1e5_m_s": 7.62, "states_per_eV_and_atom": 0.481}}, "mean_rho_lambda": {"range_across_methods_as_percent_of_their_mean": 10.0, "over_copper's_in_the_same_functional": {"r²SCAN": 1.18, "PBEsol": 1.17, "RPBE": 1.14, "r²SCAN with spin–orbit coupling": 1.29, "LAK": 1.19, "TASK": 1.17, "HSE06": 1.2}}, "sheets_in_r²SCAN_at_0_K_with_at_least_1_percent_of_the_area": [{"copies": 1, "form": "open", "percent_of_the_area": 53.0, "mean_speed_1e5_m_s": 5.55}, {"copies": 1, "form": "open", "percent_of_the_area": 26.0, "mean_speed_1e5_m_s": 6.85}, {"copies": 1, "form": "open", "percent_of_the_area": 11.0, "mean_speed_1e5_m_s": 7.43}, {"copies": 2, "form": "closed, around holes", "percent_of_the_area": 3.8, "mean_speed_1e5_m_s": 4.58}, {"copies": 2, "form": "closed, around holes", "percent_of_the_area": 3.4, "mean_speed_1e5_m_s": 8.37}, {"copies": 1, "form": "closed, around holes", "percent_of_the_area": 1.7, "mean_speed_1e5_m_s": 6.56}], "percent_of_the_projected_states_within_0.1_eV_of_the_Fermi_level_in_r²SCAN": {"Li s": 1, "Li p": 1, "Ir s": 3, "Ir p": 4, "Ir d": 90}, "notes_on_the_results": {"doubts": ["In HSE06 the program warned of a possible lower state, with a gap or unpaired spins, though true metals can get that warning too. A search of the primitive cell found none."]}, "run_times": ["relaxation of the crystal, with no result as it ran out of memory, 3 runs: 191 to 382 s each on 32 vCPUs (AMD EPYC).", "r²SCAN relaxation of the crystal, with a search for lower electronic states, in the DFT code (4 atoms): 103 s on one H100.", "PBEsol relaxation of the crystal, with a search for lower electronic states, in the DFT code (4 atoms): 58 s on one H100.", "RPBE relaxation of the crystal, with a search for lower electronic states, in the DFT code (4 atoms): 84 s on one H100.", "r²SCAN Fermi surface, in the DFT code (4 atoms): 146 s on 16 vCPUs (AMD EPYC 9755).", "PBEsol Fermi surface, in the DFT code (4 atoms): 49 s on 16 vCPUs (Intel Xeon 6975P-C).", "RPBE Fermi surface, in the DFT code (4 atoms): 43 s on 16 vCPUs (Intel Xeon 6975P-C).", "r²SCAN with spin–orbit coupling Fermi surface, in the DFT code (4 atoms): 232 s on 16 vCPUs (Intel Xeon 6975P-C).", "LAK Fermi surface, in the DFT code (4 atoms): 114 s on 16 vCPUs (Intel Xeon Platinum 8259CL).", "TASK Fermi surface, in the DFT code (4 atoms): 69 s on 16 vCPUs (Intel Xeon 6975P-C).", "HSE06 Fermi surface, in the DFT code (4 atoms): 256 s on 16 vCPUs (Intel Xeon Platinum 8488C).", "HSE06 Fermi surface after a search for lower electronic states, in the DFT code (4 atoms): 710 s on 16 vCPUs (Intel Xeon Platinum 8488C)."]}